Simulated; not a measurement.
{"property": "ideal shear strength", "host": "Al3Sc", "host_structure": "L1₂", "load": "shear on (1 1 1) along [1 1 -2]", "hydrostatic_pressure_GPa": 8, "series": ["The ideal strength of L1₂ Al3Sc in shear on (1 1 1) along [1 1 -2], by pressure"], "definition": "The crystal's (1 1 1) planes, whose normal is z, are sheared evenly towards [1 1 -2], which is x, with its atoms and the other five stresses relaxed. The pressure, which is negative in tension, is applied first and kept. Strains are from that state, and stresses are beyond it. The ideal strength is the first peak of the true stress against the engineering strain, along a path that keeps the cell's periodicity and the symmetry that the load leaves. It is an upper bound for a crystal with no defects, and real ones usually fail far below it.", "method": "r²SCAN, PBEsol and RPBE each relaxed the crystal and followed its own path, in VASP 6.6.1 (a patched build), in a cell of 4 atoms with 2,662 k-points and Methfessel–Paxton smearing of 0.2 eV. All values are from plane waves to 600 eV and the PAW datasets Al and Sc_sv_GW. Stresses were corrected for the basis's Pulay stress. An optimiser of ours relaxed whatever the load's symmetry leaves free, until what was left should change the stress by about 1% or 0.02 GPa, though a point, even the peak, can be some 6% high where the crystal is about to give way. The highest point was then nudged, within that symmetry, and relaxed again more tightly. A fall of under 2% or 0.12 GPa isn't counted as a peak. The peak is the highest calculated point, so its strain can be off by half a step, and its stress can be about 2% low. The runs had no spin, and at the highest stress a start from parallel moments found no lower state. r²SCAN's path was tested near its highest stress, and further back if it was unstable there. The test took the phonons by finite displacements (Phonopy), at the 8 wavevectors of a supercell of 32 atoms with 128 k-points, and long waves in every direction from the elastic constants under that stress. It misses instabilities at other wavevectors, and any that has healed by that strain. Wavevectors are in the conventional cell's reciprocal vectors. There is no spin–orbit coupling, zero-point motion or temperature.", "known_errors": "Values of this sort haven't been checked against measurements. In a sample of cases, a finer k-mesh with less smearing moved most peaks by under 1%, but several metals' by up to 7%. Where a curve pauses, the mesh can also decide whether that pause counts as the first peak, and so change the value severalfold. Single points in a second code, our DFT code, on the same structures gave most peak stresses within 2%, and all over 1 GPa within 6%. A metal's first slope is less certain than its peak. ", "peak_stress_GPa": {"r2SCAN": 9.07, "PBEsol": 8.48, "RPBE": 7.8}, "agreement": "The methods span 1.27 GPa, or 15% of their mean size.", "strain_at_the_peak_percent": {"r2SCAN": 19.5, "PBEsol": 17.5, "RPBE": 19.6}, "how_the_path_ends": {"r2SCAN, PBEsol and RPBE": "The stress passes through a smooth peak."}, "earlier_instability": "In r²SCAN no tested phonon or long wave is clearly unstable at a strain of 17.5%, where the stress is 98% of its highest.", "unstrained_crystal": {"space_group": "Pm-3m (221)", "conventional_cell_to_which_the_indices_refer": {"r2SCAN": {"a_ang": 3.984}, "PBEsol": {"a_ang": 3.973}, "RPBE": {"a_ang": 4.025}}, "structure_r2SCAN": {"cell_ang": [[1.627, -2.817, 2.3], [1.627, 2.817, 2.3], [-3.253, 0.0, 2.3]], "atoms_ang": ["Al -0.813 1.409 2.300", "Al -0.813 -1.409 2.300", "Al 1.627 0.000 2.300", "Sc 0.000 0.000 0.000"]}}, "path_r2SCAN": {"columns": ["strain_percent", "stress_GPa", "enthalpy_meV_per_atom", "volume_change_percent", "strain_along_z_percent", "the_Al–Al_bond_that_stretches_most_ang"], "rows": ["0.0 | 0.0 | 0.0 | 0.0 | 0.0 | 2.817", "1.4 | 1.39 | 1.0 | 0.0 | 0.0 | 2.836", "3.5 | 3.33 | 5.9 | 0.1 | 0.1 | 2.865", "7.0 | 6.04 | 22.3 | 0.2 | 0.4 | 2.917", "10.5 | 7.85 | 46.6 | 0.5 | 0.9 | 2.974", "14.0 | 8.63 | 75.4 | 0.9 | 1.7 | 3.038", "17.5 | 8.93 | 105.5 | 1.5 | 2.5 | 3.105", "19.5 | 9.07 | 123.3 | 1.7 | 2.9 | 3.141", "21.0 | 9.02 | 136.6 | 1.9 | 3.2 | 3.168", "21.9 | 8.83 | 144.3 | 2.0 | 3.4 | 3.184", "22.8 | 8.52 | 151.9 | 2.1 | 3.5 | 3.198", "24.5 | 7.59 | 166.0 | 2.2 | 3.7 | 3.227"]}, "tests_of_stability_r2SCAN": {"columns": ["strain_percent", "lowest_phonon", "stiffness_of_the_softest_long_wave_GPa"], "rows": ["17.5 | 1.63 THz at q = (0.5, 0.5, 0.5) | 9.0"]}, "path_PBEsol_strain_percent_and_stress_GPa": "0.0 0.0; 1.4 1.32; 3.5 3.17; 7.0 5.75; 10.5 7.5; 14.0 8.29; 17.5 8.48; 21.0 8.47; 24.5 7.14", "path_RPBE_strain_percent_and_stress_GPa": "0.0 0.0; 1.4 1.22; 3.5 2.94; 7.0 5.3; 10.5 6.84; 14.0 7.38; 17.5 7.65; 19.6 7.8; 21.0 7.76; 21.9 7.63; 22.8 7.4; 24.5 6.66", "at_the_highest_stress_r2SCAN": {"space_group": "C2/m (12)", "stresses_xx_yy_zz_yz_xz_xy_GPa_tension_positive": [0.0, 0.01, 0.0, 0.0, 9.07, 0.0], "bonds_in_the_cell_with_their_lengths_unstrained_and_here_ang": ["2 Al–Al: 2.82 to 3.14", "2 Al–Sc: 2.82 to 3.14", "6 Al–Sc: 2.82 to 2.80", "6 Al–Al: 2.82 to 2.80", "4 Al–Al: 2.82 to 2.78", "4 Al–Sc: 2.82 to 2.78"], "structure": {"cell_ang": [[2.064, -2.805, 2.368], [2.064, 2.805, 2.368], [-2.781, 0.0, 2.368]], "atoms_ang": ["Al -0.359 1.402 2.368", "Al -0.359 -1.402 2.368", "Al 2.064 0.000 2.368", "Sc 0.000 0.000 0.000"]}}, "run_times": ["r²SCAN relaxation of the crystal, in VASP, 2 runs (4 atoms): 139 to 341 s each on 16 vCPUs (AMD EPYC).", "r²SCAN relaxations along the path, in VASP, 2 runs (4 atoms): 1,275 to 1,370 s each on 16 vCPUs (AMD EPYC, Intel Xeon).", "r²SCAN single point at the peak, and a trial of moments, in VASP (4 atoms): 445 s on 16 vCPUs (Intel Xeon).", "r²SCAN phonons and stiffness of the unstrained crystal, in VASP (32 atoms): 1,133 s on 32 vCPUs (AMD EPYC).", "r²SCAN phonons and stiffness of the strained crystal, in VASP (32 atoms): 4,350 s on 32 vCPUs (Intel Xeon).", "PBEsol relaxation of the crystal, in VASP (4 atoms): 44 s on 16 vCPUs (Intel Xeon).", "PBEsol relaxations along the path, in VASP (4 atoms): 749 s on 16 vCPUs (AMD EPYC).", "RPBE relaxation of the crystal, in VASP (4 atoms): 50 s on 16 vCPUs (AMD EPYC).", "RPBE relaxations along the path, in VASP (4 atoms): 822 s on 16 vCPUs (AMD EPYC)."]}